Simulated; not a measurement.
{"property": "how strain changes a point defect's energies", "host": "β-Si3N4", "formula": "Si3N4", "defect": "an interstitial Au", "symbol": "Au_i", "method": "Plane-wave PAW DFT, in a supercell of 168 sites with one k-point away from Γ, Gaussian smearing of 0.01 eV and no symmetry, at 0 K and without vibrations, dispersion or spin–orbit coupling. Each charge starts from its own lowest site, structure and spin, which a search of many sites, rebonded shapes and random moves had found in r²SCAN and HSE06, without strain. HSE06 relaxed the atoms to 0.005 eV/Å without strain, and to 0.01 at each strain of the series. DD-r²SCAN and r²SCAN each moved the atoms again, without strain. Each method has its own lattice and elastic constants, and its cutoff's middle is 510 eV in HSE06, 570 eV in DD-r²SCAN and 570 eV in r²SCAN. DD-r²SCAN is a dielectric-dependent global hybrid on r²SCAN, whose 24.8% of exact exchange is the inverse of r²SCAN's optical permittivity. Each relaxed cell was searched for lower electronic states, with an open shell's net spin held. A strained one starts from the unstrained structure and magnetic order, so another form may come lower under strain. Dipoles come from the stress less the perfect supercell's, averaged over the defect's own symmetry. Charged formation energies have Kumagai and Oba's correction, with r²SCAN's static permittivity and its slope in the strain. Their dipoles take the band edge's own slope, in place of the program's estimated offset.", "known_error": "Against measurements, and as a share of their mean size, HSE06 missed the volumes of 12 dopants in Si, Ge, GaAs and diamond by 20% on average, the pressure shifts of 16 levels in Si, Ge, GaAs and InP by 19%, and the traceless dipoles of 6 defects in Si and diamond by 26%, with every clear sign right. Most of those levels' shifts are largely the band's own. No other host was checked, and so no oxide or nitride.", "definitions": "Strain and stress are positive in tension. The conventional cell's a lies along x and its b in the plane of x and y, and tensors are listed as xx, yy, zz, yz, xz and xy. The elastic dipole is minus the formation energy's slope in the strain, with the atoms' chemical potentials fixed. The relaxation volume is that energy's slope in the pressure, where 1 Å³ is 6.24 meV/GPa. It's the crystal's change of volume at a fixed number of sites. An atom's listed neighbours are only its nearest, and may leave out bonds that are over about a tenth longer. A charged defect's values depend on where its electrons go, and have the Fermi level tied to the valence band's top unless they name the conduction band. Where a strain splits either edge, dipoles and slopes take its mean, while the series takes the highest valence state and the lowest conduction one. Under biaxial strain the crystal is a film on the named plane with a free face, and under uniaxial stress a bar along the named direction with free sides, both by linear elasticity. The values hold only for the printed form and its copies under the host's symmetry. Any form on an unlike site or along an unlike bond wasn't strained, though it can lie close in energy and have slopes of the other sign.", "notes": ["By the search it can also take the charge -3, at which it wasn't strained.", "All the methods share a supercell and k-point that needn't have the host's symmetry. Where an unpaired electron has nearly equal orbitals to choose from, that can pick one or turn the dipole."], "host_crystal": {"space_group": "P6_3/m", "a_b_c_Å": {"HSE06": [7.598, 7.598, 2.903], "DD-r²SCAN": [7.566, 7.566, 2.892], "r²SCAN": [7.605, 7.605, 2.906]}, "volume_per_atom_Å3": {"HSE06": 10.36, "DD-r²SCAN": 10.24, "r²SCAN": 10.4}, "bulk_modulus_GPa": {"HSE06": 257, "DD-r²SCAN": 269, "r²SCAN": 254}, "elastic_constants_in_HSE06_GPa": {"C11": 439, "C12": 199, "C13": 116, "C33": 571, "C44": 109, "C66": 120}, "band_gap_eV": {"HSE06": 5.78, "DD-r²SCAN": 7.01, "r²SCAN": 4.99}, "gap_under_pressure_meV_per_GPa": {"HSE06": 13.8, "DD-r²SCAN": 14.1, "r²SCAN": 14.4}, "dipole_to_add_per_unit_charge_for_the_conduction_band_in_HSE06_eV": [-4.3, -4.3, 21.1, 0.0, 0.0, 0.0]}, "states": [{"charge": 1, "net_spin_μB": 0, "structure_in_HSE06": {"point_group_within_0.1_Å": "-6", "in_words": "One Au lies between the sites, with 3 N at 2.36 Å and 3 Si at 2.74 Å.", "nearest_atoms_Å": ["Au 0.00 0.00 0.00", "N 1.01 -2.13 0.00", "N -2.35 0.19 0.00", "N 1.34 1.94 0.00", "Si -2.24 -1.58 0.00", "Si 2.49 -1.15 0.00", "Si -0.25 2.73 0.00"]}, "Bader_charges_and_volumes_in_HSE06": "Au +0.35 e and 19.1 Å³; the perfect host's N -2.39 e and 15.7 Å³; the perfect host's Si +3.19 e and 3.2 Å³", "elastic_dipole_eV": {"HSE06": [9.2, 9.2, 3.7, 0.0, 0.0, 0.0], "DD-r²SCAN": [10.0, 10.0, 3.3, 0.0, 0.0, 0.0], "r²SCAN": [9.5, 9.5, 3.9, 0.0, 0.0, 0.0]}, "relaxation_volume_Å3": {"HSE06": 4.7, "DD-r²SCAN": 4.7, "r²SCAN": 4.9}, "relaxation_volume_with_the_Fermi_level_at_the_conduction_band_Å3": {"HSE06": 6.9, "DD-r²SCAN": 7.0, "r²SCAN": 7.2}, "slopes_of_the_formation_energy": {"meV_per_%_of_biaxial_strain": {"(0 0 1)": {"HSE06": -170, "DD-r²SCAN": -187, "r²SCAN": -174}}, "meV_per_%_of_strain_under_uniaxial_stress": {"[1 0 0]": {"HSE06": -49, "DD-r²SCAN": -54, "r²SCAN": -50}}}}, {"charge": 0, "net_spin_μB": 1, "structure_in_HSE06": {"point_group_within_0.04_Å": "-6", "in_words": "One Au lies between the sites, with 3 N at 2.54 Å, 3 Si at 2.69 Å and 6 N at 2.87 to 2.88 Å. The largest moments, in μB, are 0.41 on Au.", "nearest_atoms_Å": ["Au 0.00 0.00 0.00", "N 1.09 -2.29 0.00", "N -2.53 0.20 0.00", "N 1.44 2.09 0.00", "Si 2.44 -1.15 0.00", "Si -2.21 -1.54 0.00", "Si -0.23 2.68 0.00", "N -1.07 2.23 -1.47", "N -1.40 -2.04 1.46", "N -1.40 -2.04 -1.47", "N 2.47 -0.19 1.46", "N -1.07 2.23 1.46", "N 2.47 -0.19 -1.47"]}, "Bader_charges_and_volumes_in_HSE06": "Au -0.18 e and 21.4 Å³", "elastic_dipole_eV": {"HSE06": [10.0, 10.0, 4.7, 0.0, 0.0, 0.0], "DD-r²SCAN": [11.0, 11.0, 4.6, 0.0, 0.0, 0.0], "r²SCAN": [10.2, 10.2, 5.1, 0.0, 0.0, 0.0]}, "relaxation_volume_Å3": {"HSE06": 5.2, "DD-r²SCAN": 5.4, "r²SCAN": 5.5}, "slopes_of_the_formation_energy": {"meV_per_%_of_biaxial_strain": {"(0 0 1)": {"HSE06": -181, "DD-r²SCAN": -201, "r²SCAN": -185}}, "meV_per_%_of_strain_under_uniaxial_stress": {"[1 0 0]": {"HSE06": -52, "DD-r²SCAN": -58, "r²SCAN": -53}}}}, {"charge": -1, "net_spin_μB": 0, "structure_in_HSE06": {"point_group_within_0.1_Å": "-6", "in_words": "One Au lies between the sites, with 3 Si at 2.62 Å, 3 N at 2.65 Å, 6 N at 2.92 Å and 6 Si at 3.09 Å.", "nearest_atoms_Å": ["Au 0.00 0.00 0.00", "Si -2.37 1.12 0.00", "Si 2.15 1.49 0.00", "Si 0.21 -2.61 0.00", "N 2.64 -0.22 0.00", "N -1.13 2.40 0.00", "N -1.51 -2.17 0.00", "N -2.51 0.18 -1.47", "N 1.41 2.08 -1.47", "N 1.10 -2.26 -1.47", "N -2.51 0.18 1.48", "N 1.41 2.08 1.48", "N 1.10 -2.26 1.48", "Si 2.46 -1.17 -1.45", "Si -0.22 2.72 -1.45", "Si -2.25 -1.55 -1.45", "Si 2.46 -1.17 1.45", "Si -0.22 2.72 1.45", "Si -2.25 -1.55 1.45"]}, "Bader_charges_and_volumes_in_HSE06": "Au -0.72 e and 23.4 Å³", "elastic_dipole_eV": {"HSE06": [8.8, 8.8, 7.0, 0.0, 0.0, 0.0], "DD-r²SCAN": [9.8, 9.8, 7.1, 0.0, 0.0, 0.0], "r²SCAN": [9.3, 9.3, 7.4, 0.0, 0.0, 0.0]}, "relaxation_volume_Å3": {"HSE06": 5.1, "DD-r²SCAN": 5.3, "r²SCAN": 5.5}, "relaxation_volume_with_the_Fermi_level_at_the_conduction_band_Å3": {"HSE06": 2.9, "DD-r²SCAN": 3.1, "r²SCAN": 3.2}, "slopes_of_the_formation_energy": {"meV_per_%_of_biaxial_strain": {"(0 0 1)": {"HSE06": -147, "DD-r²SCAN": -167, "r²SCAN": -157}}, "meV_per_%_of_strain_under_uniaxial_stress": {"[1 0 0]": {"HSE06": -42, "DD-r²SCAN": -48, "r²SCAN": -45}}}}], "levels": [{"transition": "(+1/0)", "above_the_valence_band_eV": {"HSE06": 3.3, "DD-r²SCAN": 3.88, "r²SCAN": 2.51}, "growth_of_its_distance_from_the_valence_band_meV_per_GPa": {"HSE06": 3, "DD-r²SCAN": 4, "r²SCAN": 4}, "growth_of_its_distance_from_the_conduction_band_meV_per_GPa": {"HSE06": 10, "DD-r²SCAN": 10, "r²SCAN": 11}}, {"transition": "(0/-1)", "above_the_valence_band_eV": {"HSE06": 3.47, "DD-r²SCAN": 4.11, "r²SCAN": 2.71}, "growth_of_its_distance_from_the_valence_band_meV_per_GPa": {"HSE06": -1, "DD-r²SCAN": 0, "r²SCAN": 0}, "growth_of_its_distance_from_the_conduction_band_meV_per_GPa": {"HSE06": 14, "DD-r²SCAN": 14, "r²SCAN": 14}}], "agreement_of_the_methods": "Each of the defect's volumes and slopes has 3 methods. Of the 13 that aren't close to zero, they agree on every sign, and their range is a median 9% of the largest size.", "series_in_HSE06": {"hydrostatic_pressure": {"volume_change_%": [-1.5, 0.0, 1.5], "pressure_GPa": [3.96, 0.0, -3.74], "band_gap_eV": [5.837, 5.784, 5.731], "charge_+1": {"change_in_formation_energy_meV": [116, 0, -111], "the_same_at_the_conduction_band_meV": [169, 0, -164], "mean_distance_from_Au_to_its_3_nearest_N_Å": [2.353, 2.36, 2.367]}, "charge_0": {"change_in_formation_energy_meV": [128, 0, -124], "mean_distance_from_Au_to_its_3_nearest_N_Å": [2.528, 2.536, 2.543]}, "charge_-1": {"change_in_formation_energy_meV": [123, 0, -121], "mean_distance_from_Au_to_its_3_nearest_Si_Å": [2.608, 2.618, 2.629]}, "(+1/0)_above_the_valence_band_eV": [3.309, 3.297, 3.284], "(0/-1)_above_the_valence_band_eV": [3.465, 3.47, 3.473]}, "biaxial_strain_on_(0 0 1)": {"strain_%": [-2.0, -1.0, 0.0, 1.0, 2.0], "stress_GPa": [-12.24, -6.02, 0.0, 5.8, 11.34], "volume_change_per_unit_strain": 1.59, "band_gap_eV": [5.433, 5.61, 5.784, 5.918, 5.763], "rise_of_the_valence_top_beyond_its_mean_slope_meV": [2, 1, 0, 1, 4], "charge_+1": {"change_in_formation_energy_meV": [377, 179, 0, -162, -305], "the_same_at_the_conduction_band_meV": [26, 5, 0, -27, -326], "mean_distance_from_Au_to_its_3_nearest_N_Å": [2.325, 2.343, 2.36, 2.378, 2.396]}, "charge_0": {"change_in_formation_energy_meV": [390, 188, 0, -175, -338], "mean_distance_from_Au_to_its_3_nearest_N_Å": [2.5, 2.518, 2.536, 2.554, 2.573]}, "charge_-1": {"change_in_formation_energy_meV": [302, 147, 0, -140, -275], "mean_distance_from_Au_to_its_3_nearest_Si_Å": [2.566, 2.592, 2.618, 2.645, 2.673]}, "(+1/0)_above_the_valence_band_eV": [3.309, 3.305, 3.297, 3.283, 3.263], "(0/-1)_above_the_valence_band_eV": [3.382, 3.429, 3.47, 3.505, 3.533]}, "uniaxial_stress_along_[1 0 0]": {"strain_%": [-1.0, 0.0, 1.0], "stress_GPa": [-3.38, 0.0, 3.43], "volume_change_per_unit_strain": 0.46, "band_gap_eV": [5.732, 5.784, 5.831], "charge_+1": {"change_in_formation_energy_meV": [56, 0, -43], "the_same_at_the_conduction_band_meV": [4, 0, 4], "mean_distance_from_Au_to_its_3_nearest_N_Å": [2.356, 2.36, 2.366]}, "charge_0": {"change_in_formation_energy_meV": [52, 0, -52], "mean_distance_from_Au_to_its_3_nearest_N_Å": [2.53, 2.536, 2.541]}, "charge_-1": {"change_in_formation_energy_meV": [30, 0, -55], "mean_distance_from_Au_to_its_3_nearest_Si_Å": [2.61, 2.618, 2.626]}, "(+1/0)_above_the_valence_band_eV": [3.293, 3.297, 3.287], "(0/-1)_above_the_valence_band_eV": [3.447, 3.47, 3.467]}}, "run_times": ["HSE06 relaxation and search for lower states of the perfect supercell, in the DFT code (168 atoms): 25 s on one H200.", "HSE06 relaxation and search for lower states, in the DFT code, 3 runs (169 atoms): 1,428 to 1,901 s each on 8 vCPUs (AMD EPYC 9755).", "HSE06 relaxations and searches for lower states under strain of the perfect supercell, in the DFT code, 3 runs (168 atoms): 36 to 72 s each on one H200.", "HSE06 relaxations and searches for lower states under strain, in the DFT code, 3 runs (169 atoms): 8,113 to 18,818 s each on 8 vCPUs (Intel Xeon).", "DD-r²SCAN relaxation and search for lower states of the perfect supercell, in the DFT code (168 atoms): 33 s on one H100.", "DD-r²SCAN relaxation and search for lower states, in the DFT code, 3 runs (169 atoms): 34 to 43 s each on one H100.", "r²SCAN relaxation and search for lower states of the perfect supercell, in the DFT code (168 atoms): 95 s on 8 vCPUs (AMD EPYC).", "r²SCAN relaxation and search for lower states, in the DFT code, 3 runs (169 atoms): 164 to 286 s each on 8 vCPUs (Intel Xeon)."]}